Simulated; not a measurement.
{"series": "Local modes of S_C–H_i(+1) across hosts", "what_changes": "the host", "about": "These values are gathered from the members' own records, and the series may have further members that aren't given here. A pair of members is compared in the methods that have both. The methods disagree on it if two put it in opposite orders, each by more than any stated margin, and it's otherwise too close to tell if one is within that margin. Signs are counted likewise. A percentage is null where the mean size is within the margin. Agreement between methods doesn't show that they're right.", "quantities": [{"quantity": "the harmonic wavenumber of the highest local vibrational mode of the defect's light atoms and their neighbours, in cm⁻¹", "methods_and_checks": ["Plane-wave PAW DFT in VASP, by finite displacements, in cells of 64 to 224 sites. Each method relaxes the defect itself, on one fixed lattice. A mode counts as local only outside the host's phonon bands, so a defect with none may still vibrate faster than one whose mode lies in a gap between them. Another method's value is for the mode that is highest in r²SCAN, though it may not be that method's own highest. It's r²SCAN's value times their ratio, which may be from a smaller cell or fewer k-points. A small v is a vacancy. For modes of H, r²SCAN passed a check against 43 measured lines, mostly stretches, in Si, Ge, III–V and II–VI compounds and oxides. Taking the anharmonic fundamental where one is given, it was 3.3% off on average and 12% at worst, and its changes between defects in one host were 15% off, with the right sign in all 61 that were over 3%. Ten of those stretches have only a harmonic value, which was 5% too high on average. With the same anharmonic shifts, HSE06 was about 4% off (mostly too high), PBEsol 6% (mostly too low) and RPBE 3%."], "members": [{"member": "4H-SiC", "note": "In r²SCAN it lies 127% above the host's phonon bands. The light atom with the largest share is H (98%), which is nearest to Si at 1.50 Å and Si at 1.84 Å.", "r²SCAN": 2171.0, "HSE06": 2182.0, "PBEsol": 2057.0, "RPBE": 2097.0}, {"member": "diamond", "note": "In r²SCAN it lies 135% above the host's phonon bands. The light atom with the largest share is H (98%), which is nearest to S at 1.28 Å.", "r²SCAN": 3166.0, "HSE06": 3184.0, "PBEsol": 3029.0, "RPBE": 3075.0}], "agreement": {"margin": 10.0, "all methods": {"on_each_member's_sign": {"agree": 2, "disagree": 0}, "on_each_pair's_order": {"agree": 1, "disagree": 0}}, "HSE06 against r²SCAN": {"on_each_member's_sign": {"agree": 2, "disagree": 0}, "on_each_pair's_order": {"agree": 1, "disagree": 0}, "mean_difference": 14.5, "mean_absolute_difference_as_percent_of_the_mean_size": 0.5, "mean_absolute_difference_in_changes_between_members_as_percent_of_their_mean_size": 0.7}, "PBEsol against r²SCAN": {"on_each_member's_sign": {"agree": 2, "disagree": 0}, "on_each_pair's_order": {"agree": 1, "disagree": 0}, "mean_difference": -126.0, "mean_absolute_difference_as_percent_of_the_mean_size": 4.7, "mean_absolute_difference_in_changes_between_members_as_percent_of_their_mean_size": 2.3}, "RPBE against r²SCAN": {"on_each_member's_sign": {"agree": 2, "disagree": 0}, "on_each_pair's_order": {"agree": 1, "disagree": 0}, "mean_difference": -82.5, "mean_absolute_difference_as_percent_of_the_mean_size": 3.1, "mean_absolute_difference_in_changes_between_members_as_percent_of_their_mean_size": 1.7}}}]}